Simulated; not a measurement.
{"material": "CuAuSn", "structure_type": "space group I4/mmm", "space_group": "I4/mmm (139)", "method": "Plane-wave PAW DFT, on a perfect, fully ordered crystal. r²SCAN, PBEsol and RPBE each relaxed it at 0 K within its space group, and searched its primitive cell for a lower electronic or magnetic state. Each keeps its own lattice. The main method is r²SCAN, whose lattice and moments any further method takes, with no such search. Spin–orbit coupling is left out unless it's named. The values are thermal means at 295 K over the interpolated bands' Fermi surface, of both spins. ρλ is the resistivity times the mean free path if every state has the same path, and at equal specularity and reflection a lower one usually means that walls and grain boundaries cost less. Its mean is that of the mean conductivity. The ballistic conductance is per area of the named plane. Sheets are counted in the double-zone scheme where the space group sticks bands together. A separate HSE06 run did search for a lower state, and the doubts give its result. These values have no lab check of their own.", "conventional_cell_by_method": {"r²SCAN": {"a_A": 4.1184, "c_A": 12.7925}, "PBEsol": {"a_A": 4.081, "c_A": 12.7779}, "RPBE": {"a_A": 4.2151, "c_A": 13.0937}}, "primitive_cell_in_r²SCAN": {"vectors_A": [[-2.0592, 2.0592, 6.3963], [2.0592, -2.0592, 6.3963], [2.0592, 2.0592, -6.3963]], "fractional_sites": [["Cu", 0.5, 0.0, 0.5], ["Cu", 0.0, 0.5, 0.5], ["Au", 0.131, 0.131, 0.0], ["Au", 0.869, 0.869, 0.0], ["Sn", 0.3457, 0.3457, 0.0], ["Sn", 0.6543, 0.6543, 0.0]]}, "by_method": {"r²SCAN": {"rho_lambda_1e-16_ohm_m2": {"along a": 9.39, "along c": 15.9, "mean": 10.9}, "ballistic_conductance_1e15_S_m2": {"(001)": 0.526, "(100)": 0.758, "(110)": 0.727, "(101)": 0.758, "(111)": 0.729, "mean over all planes": 0.69}, "area_of_both_spins_per_A2": 28.1, "mean_speed_1e5_m_s": 11.9, "states_per_eV_and_atom": 0.284}, "PBEsol": {"rho_lambda_1e-16_ohm_m2": {"along a": 9.24, "along c": 15.9, "mean": 10.7}, "ballistic_conductance_1e15_S_m2": {"(001)": 0.529, "(100)": 0.771, "(110)": 0.74, "(101)": 0.77, "(111)": 0.741, "mean over all planes": 0.698}, "area_of_both_spins_per_A2": 28.5, "mean_speed_1e5_m_s": 11.4, "states_per_eV_and_atom": 0.295}, "RPBE": {"rho_lambda_1e-16_ohm_m2": {"along a": 9.89, "along c": 14.2, "mean": 11.0}, "ballistic_conductance_1e15_S_m2": {"(001)": 0.569, "(100)": 0.727, "(110)": 0.707, "(101)": 0.731, "(111)": 0.712, "mean over all planes": 0.682}, "area_of_both_spins_per_A2": 27.8, "mean_speed_1e5_m_s": 10.9, "states_per_eV_and_atom": 0.324}, "r²SCAN with spin–orbit coupling": {"rho_lambda_1e-16_ohm_m2": {"along a": 9.52, "along c": 16.6, "mean": 11.1}, "ballistic_conductance_1e15_S_m2": {"(001)": 0.507, "(100)": 0.744, "(110)": 0.72, "(101)": 0.743, "(111)": 0.721, "mean over all planes": 0.676}, "area_of_both_spins_per_A2": 27.6, "mean_speed_1e5_m_s": 11.5, "states_per_eV_and_atom": 0.293}, "LAK": {"rho_lambda_1e-16_ohm_m2": {"along a": 9.46, "along c": 16.7, "mean": 11.1}, "ballistic_conductance_1e15_S_m2": {"(001)": 0.504, "(100)": 0.751, "(110)": 0.718, "(101)": 0.75, "(111)": 0.719, "mean over all planes": 0.678}, "area_of_both_spins_per_A2": 27.6, "mean_speed_1e5_m_s": 12.1, "states_per_eV_and_atom": 0.276}, "TASK": {"rho_lambda_1e-16_ohm_m2": {"along a": 9.3, "along c": 15.3, "mean": 10.7}, "ballistic_conductance_1e15_S_m2": {"(001)": 0.54, "(100)": 0.769, "(110)": 0.735, "(101)": 0.769, "(111)": 0.737, "mean over all planes": 0.701}, "area_of_both_spins_per_A2": 28.6, "mean_speed_1e5_m_s": 12.7, "states_per_eV_and_atom": 0.268}, "HSE06": {"rho_lambda_1e-16_ohm_m2": {"along a": 9.19, "along c": 15.9, "mean": 10.7}, "ballistic_conductance_1e15_S_m2": {"(001)": 0.528, "(100)": 0.771, "(110)": 0.745, "(101)": 0.771, "(111)": 0.747, "mean over all planes": 0.702}, "area_of_both_spins_per_A2": 28.6, "mean_speed_1e5_m_s": 13.7, "states_per_eV_and_atom": 0.255}}, "mean_rho_lambda": {"range_across_methods_as_percent_of_their_mean": 3.7, "over_copper's_in_the_same_functional": {"r²SCAN": 1.65, "PBEsol": 1.65, "RPBE": 1.59, "r²SCAN with spin–orbit coupling": 1.68, "LAK": 1.68, "TASK": 1.63, "HSE06": 1.62}}, "sheets_in_r²SCAN_at_0_K_with_at_least_1_percent_of_the_area": [{"copies": 1, "form": "open", "percent_of_the_area": 52.0, "mean_speed_1e5_m_s": 11.7}, {"copies": 1, "form": "open", "percent_of_the_area": 26.0, "mean_speed_1e5_m_s": 12.0}, {"copies": 1, "form": "open", "percent_of_the_area": 16.0, "mean_speed_1e5_m_s": 13.7}, {"copies": 2, "form": "closed, around electrons", "percent_of_the_area": 2.3, "mean_speed_1e5_m_s": 6.07}, {"copies": 4, "form": "closed, around holes", "percent_of_the_area": 3.5, "mean_speed_1e5_m_s": 9.68}], "percent_of_the_projected_states_within_0.1_eV_of_the_Fermi_level_in_r²SCAN": {"Cu s": 5, "Cu p": 5, "Cu d": 11, "Au s": 7, "Au p": 5, "Au d": 10, "Sn s": 8, "Sn p": 48}, "notes_on_the_results": {"doubts": ["In HSE06 the program warned of a possible lower state, with a gap or unpaired spins, though true metals can get that warning too. A search of the primitive cell found none."]}, "run_times": ["r²SCAN relaxation of the crystal, with a search for lower electronic states, in the DFT code (6 atoms): 464 s on 32 vCPUs (AMD EPYC 9755).", "PBEsol relaxation of the crystal, with a search for lower electronic states, in the DFT code (6 atoms): 179 s on 32 vCPUs (AMD EPYC).", "RPBE relaxation of the crystal, with a search for lower electronic states, in the DFT code (6 atoms): 208 s on 32 vCPUs (AMD EPYC).", "r²SCAN Fermi surface, in the DFT code (6 atoms): 62 s on 16 vCPUs (AMD EPYC 9755).", "PBEsol Fermi surface, in the DFT code (6 atoms): 34 s on 16 vCPUs (Intel Xeon Platinum 8488C).", "RPBE Fermi surface, in the DFT code (6 atoms): 47 s on 16 vCPUs (Intel Xeon).", "r²SCAN with spin–orbit coupling Fermi surface, in the DFT code (6 atoms): 205 s on 16 vCPUs (Intel Xeon).", "LAK Fermi surface, in the DFT code (6 atoms): 48 s on 16 vCPUs (Intel Xeon 6975P-C).", "TASK Fermi surface, in the DFT code (6 atoms): 108 s on 16 vCPUs (Intel Xeon).", "HSE06 Fermi surface, in the DFT code (6 atoms): 114 s on 16 vCPUs (Intel Xeon 6975P-C).", "HSE06 Fermi surface after a search for lower electronic states, in the DFT code (6 atoms): 556 s on 16 vCPUs (Intel Xeon 6975P-C)."]}